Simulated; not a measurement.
{"material": "Im-3m Mo(111) on P3₁21 Se(10-10)", "family": "metals on semiconductors and insulators", "design": {"substrate": "Se", "film": "Mo", "fit": 1}, "method": "One abrupt interface between two stoichiometric slabs in vacuum, at 0 K, with the film strained to the substrate. Indices are on the axes of each space group's standard setting. Each crystal was relaxed beforehand in r²SCAN+rVV10 in VASP. The learned potential PET-MAD ranked its faces and endings, and with D3 chose the arrangement, and but for magnetic metals and some other magnets set the film's thinning and inner displacements and each slab's far face, which DFT holds as they are. r²SCAN+rVV10 in our DFT code (PAW, 480 eV, dipole correction) relaxed up to 6 Å on each side of the interface, and the same atoms of each slab alone, for up to three pairs of endings. The values are those of the pair with the highest work of separation less the cost of its two cuts, which is the potential's less what the bare slabs gain in DFT. Band edges are those of the unstrained bulk crystals in HSE06, plus any spin–orbit shift from r²SCAN in VASP, lined up by the atoms' potentials in each slab's middle, and followed to the interface along any field there.", "check_against_measurements": {"summary": "The barriers were compared with published measurements on 249 pairs, whatever face was measured and with a pair's two barriers related by its measured gap, and were 0.45 eV off for electrons and 0.53 for holes (root mean square), with the largest misses on wide gaps. Their differences between two substrates under one metal beat predicting none, though for electrons only narrowly without the gaps of over 5 eV, but those between two metals on one substrate didn't: they were 0.44 eV off against 0.38, though 70% of those measured at 0.2 eV or more had the right sign. The works were compared with those of 62 pairs, mostly from liquid drops on ceramics or glass and then raised by 28% (the median by which the solid metals' calculated surface energies exceed their liquids' measured surface tensions), and were 0.76 J/m² too high on average, most of all on nitrides, SiC and diamond, and their differences were worse than predicting none (1.04 against 0.54 J/m²). The dipole is unchecked. Where two metals' barriers were calculated to differ by 0.65 eV or more, the measured difference was typically a third of that, so a ranking of metals is the calculation's, and may not hold in real contacts. The 25 electron barriers that were calculated at 0.6 eV or less, with 1.5 eV or more for holes, were 0.5 eV too low on average. About a fifth of the library was added after this comparison: most of its magnets, ordered alloys and semimetals, every crystal of over 24 atoms, and those with Pr, Nd or a noble gas. Eleven electron barriers with those metals, seven of them Cr's, were then 0.77 eV off, or 0.43 without Cr on BN, which was 2.2 eV too low. Three more were stopped unfinished.", "properties": {"electron barrier": {"bar": "missed, with an error in a change of substrate of 0.63 eV, against a bar of 0.40 and 1.31 for predicting no change", "least_change_taken_as_resolved": "0.65 eV"}, "hole barrier": {"bar": "missed, with an error in a change of substrate of 0.80 eV, against a bar of 0.40 and 1.71 for predicting no change", "least_change_taken_as_resolved": "0.8 eV"}}, "failed": {"a barrier's change between two metals on one substrate": "an error of 0.44 eV, against a bar of 0.40 and 0.38 for predicting no change", "work of separation": "an error in a change of 1.04 J/m², against a bar of 0.45 and 0.54 for predicting no change"}}, "known_limit": "Against measurements of liquid metals on crystals with a gap, this method's works of separation did worse than predicting no change. They are those of ideal, clean faces, and can be many times the measured ones, above all on diamond, SiC and nitrides.", "warnings": ["Nothing tests how far the two crystals would react in time, or whether this interface could be grown. Other faces, endings or oxygen contents can give very different values."], "caution": "Some of these results are doubtful; see the notes after them.", "substrate": {"formula": "Se", "space_group": "P3_121", "lattice_lengths_A": [4.312, 4.312, 5.031], "face": "(10-10)", "cells_in_the_ending": 1, "outer_planes_before_relaxing": "Se, Se at 0.9 Å, Se at 1.7 Å", "hse06_gap_eV": 1.57, "r2scan_rvv10_gap_without_spin_orbit_coupling_eV": 1.09, "spin_orbit_coupling_included": true, "bare_ionisation_energy_eV": 5.42, "bare_electron_affinity_eV": 3.85}, "film": {"formula": "Mo", "space_group": "Im-3m", "lattice_lengths_A": [3.149, 3.149, 3.149], "face": "(111)", "cells_in_the_ending": 1, "outer_planes_before_relaxing": "Mo, Mo at 0.9 Å, Mo at 1.8 Å, Mo at 2.7 Å", "note": "The lattice lengths are the unstrained crystal's, and the bare levels the strained film's.", "bare_work_function_eV": 4.0}, "fit": "4 cells of Mo(111) on 3 of Se(10-10), with [10-1] along [1-210], in 65.1 Å² and 106 atoms; the film is strained by −2.1% and −3.2% in the plane and +2.4% along its normal", "values": {"electron_barrier_eV": 1.21, "hole_barrier_eV": 0.37, "work_of_separation_J_per_m2": 3.21, "shortest_distance_across_A": 2.43, "interface_dipole_eV": -1.05}, "standard_errors": {}, "definitions": {"electron_barrier_eV": "The substrate's conduction edge less the Fermi level.", "hole_barrier_eV": "The Fermi level less the substrate's valence edge.", "work_of_separation_J_per_m2": "The energy to part the interface into two relaxed slabs, with the film still strained.", "shortest_distance_across_A": "The shortest distance between an atom of the substrate and one of the film.", "interface_dipole_eV": "How far joining raises the film's levels against the substrate's, from where a common vacuum level puts them."}, "search": ["the learned potential PET-MAD, with D3's dispersion, relaxed 32 placings, and has a work of separation of 3.49 J/m² for this one", "Se ends, before relaxing and in one cell of its face, in Se, Se at 0.9 Å, Se at 1.7 Å"], "other_endings": [], "bonding": "shortest distance across 2.43 Å (Mo–Se, the film's atom first); contacts within 1.17 times their covalent radii and 0.7 Å of both atoms' shortest: Mo–Se 41.5 per nm² at 2.43–3.05 Å", "structure": {"cell_A": [[4.312, 0.0, 0.0], [0.0, 15.094, 0.0], [0.0, 0.0, 48.0]], "symbols": "Se Se Se Se Se Se Se Se Se Se Se Se Se Se Se Se Se Se Se Se Se Se Se Se Se Se Se Se Se Se Se Se Se Se Se Se Se Se Se Se Se Se Se Se Se Se Se Se Se Se Se Se Se Se Mo Mo Mo Mo Mo Mo Mo Mo Mo Mo Mo Mo Mo Mo Mo Mo Mo Mo Mo Mo Mo Mo Mo Mo Mo Mo Mo Mo Mo Mo Mo Mo Mo Mo Mo Mo Mo Mo Mo Mo Mo Mo Mo Mo Mo Mo Mo Mo Mo Mo Mo Mo", "substrate_atoms": 54, "positions_from_the_learned_potential_A": [[2.6, 14.99, 7.42], [1.18, 1.6, 8.2], [2.62, 3.26, 9.11], [0.46, 15.08, 11.3], [3.33, 1.68, 12.14], [0.49, 3.35, 12.99], [2.65, 0.0, 15.03], [1.17, 1.68, 15.88], [2.65, 3.35, 16.73], [0.49, 0.0, 18.76], [3.33, 1.68, 19.61], [0.49, 3.35, 20.46], [2.65, 0.0, 22.5], [1.23, 1.68, 23.42], [2.6, 3.42, 24.28], [0.13, 0.9, 27.02], [2.79, 1.71, 28.57], [0.24, 4.91, 28.89], [2.6, 4.93, 7.42], [1.18, 6.63, 8.2], [2.62, 8.29, 9.11], [0.46, 5.02, 11.3], [3.33, 6.71, 12.14], [0.49, 8.39, 12.99], [2.65, 5.03, 15.03], [1.17, 6.71, 15.88], [2.65, 8.39, 16.73], [0.49, 5.03, 18.76], [3.33, 6.71, 19.61], [0.49, 8.39, 20.46], [2.65, 5.03, 22.5], [1.11, 6.7, 23.1], [2.54, 8.34, 24.08], [0.68, 5.59, 26.16], [3.76, 7.37, 27.04], [2.01, 8.71, 29.03], [2.6, 9.96, 7.42], [1.18, 11.66, 8.2], [2.62, 13.32, 9.11], [0.46, 10.05, 11.3], [3.33, 11.74, 12.14], [0.49, 13.42, 12.99], [2.65, 10.06, 15.03], [1.17, 11.74, 15.88], [2.65, 13.42, 16.73], [0.49, 10.06, 18.76], [3.33, 11.74, 19.61], [0.49, 13.42, 20.46], [2.65, 10.06, 22.5], [1.22, 11.75, 23.46], [2.62, 13.46, 24.25], [0.19, 9.63, 26.32], [4.26, 11.15, 28.22], [2.06, 13.63, 28.29], [2.16, 11.27, 40.58], [4.31, 12.52, 39.84], [2.16, 13.78, 39.05], [2.16, 11.26, 38.05], [4.31, 12.52, 37.12], [2.16, 13.78, 36.21], [2.15, 11.26, 35.24], [4.31, 12.51, 34.28], [2.16, 13.77, 33.42], [2.14, 11.25, 32.39], [4.3, 12.52, 31.5], [2.17, 13.79, 30.72], [2.11, 11.35, 29.65], [0.0, 15.04, 40.58], [2.16, 1.2, 39.84], [0.0, 2.46, 39.05], [0.0, 15.04, 38.05], [2.16, 1.2, 37.12], [4.31, 2.46, 36.21], [4.31, 15.04, 35.24], [2.17, 1.2, 34.28], [0.02, 2.45, 33.35], [0.02, 15.04, 32.42], [2.18, 1.16, 31.49], [0.09, 2.42, 30.62], [4.29, 14.97, 29.48], [2.16, 3.72, 40.58], [4.31, 4.98, 39.84], [2.16, 6.23, 39.05], [2.16, 3.72, 38.05], [4.31, 4.97, 37.12], [2.16, 6.23, 36.21], [2.15, 3.72, 35.24], [0.0, 4.97, 34.32], [2.15, 6.24, 33.39], [2.19, 3.7, 32.45], [0.0, 5.0, 31.61], [2.1, 6.24, 30.66], [2.28, 3.78, 29.88], [0.0, 7.5, 40.58], [2.16, 8.75, 39.84], [0.0, 10.0, 39.05], [0.0, 7.49, 38.05], [2.16, 8.75, 37.12], [4.31, 10.0, 36.21], [4.31, 7.49, 35.24], [2.14, 8.77, 34.33], [4.3, 10.01, 33.38], [4.28, 7.52, 32.49], [2.13, 8.75, 31.58], [4.29, 10.01, 30.55], [4.18, 7.4, 29.7]], "relaxed_positions_A": [[2.6, 14.99, 7.42], [1.18, 1.6, 8.2], [2.62, 3.26, 9.11], [0.46, 15.08, 11.3], [3.33, 1.68, 12.14], [0.49, 3.35, 12.99], [2.65, 0.0, 15.03], [1.17, 1.68, 15.88], [2.65, 3.35, 16.73], [0.49, 0.0, 18.76], [3.33, 1.68, 19.61], [0.49, 3.35, 20.46], [2.65, 0.0, 22.5], [1.21, 1.68, 23.41], [2.63, 3.39, 24.25], [-0.06, 0.99, 27.06], [2.52, 1.6, 28.64], [-0.05, 4.82, 28.98], [2.6, 4.93, 7.42], [1.18, 6.63, 8.2], [2.62, 8.29, 9.11], [0.46, 5.02, 11.3], [3.33, 6.71, 12.14], [0.49, 8.39, 12.99], [2.65, 5.03, 15.03], [1.17, 6.71, 15.88], [2.65, 8.39, 16.73], [0.49, 5.03, 18.76], [3.33, 6.71, 19.61], [0.49, 8.39, 20.46], [2.65, 5.03, 22.5], [1.08, 6.69, 23.07], [2.48, 8.34, 24.11], [1.5, 5.84, 26.35], [4.19, 7.32, 27.02], [2.12, 8.69, 29.0], [2.6, 9.96, 7.42], [1.18, 11.66, 8.2], [2.62, 13.32, 9.11], [0.46, 10.05, 11.3], [3.33, 11.74, 12.14], [0.49, 13.42, 12.99], [2.65, 10.06, 15.03], [1.17, 11.74, 15.88], [2.65, 13.42, 16.73], [0.49, 10.06, 18.76], [3.33, 11.74, 19.61], [0.49, 13.42, 20.46], [2.65, 10.06, 22.5], [1.2, 11.77, 23.41], [2.62, 13.46, 24.24], [0.44, 9.69, 26.25], [4.24, 11.14, 28.11], [1.99, 13.57, 28.31], [2.11, 11.27, 40.6], [4.26, 12.52, 39.87], [2.11, 13.77, 39.07], [2.11, 11.26, 38.07], [4.26, 12.52, 37.14], [2.1, 13.78, 36.23], [2.1, 11.26, 35.27], [4.27, 12.5, 34.31], [2.11, 13.76, 33.45], [2.11, 11.24, 32.41], [4.26, 12.5, 31.54], [2.13, 13.78, 30.73], [2.07, 11.29, 29.65], [-0.05, 15.04, 40.6], [2.1, 1.2, 39.87], [-0.05, 2.45, 39.07], [-0.05, 15.03, 38.07], [2.1, 1.2, 37.14], [4.26, 2.46, 36.23], [4.26, 15.03, 35.27], [2.11, 1.19, 34.33], [-0.05, 2.43, 33.38], [-0.04, 15.01, 32.47], [2.1, 1.15, 31.56], [-0.04, 2.36, 30.64], [4.25, 14.98, 29.5], [2.11, 3.72, 40.6], [4.26, 4.97, 39.87], [2.11, 6.23, 39.07], [2.11, 3.71, 38.07], [4.26, 4.97, 37.14], [2.1, 6.23, 36.23], [2.1, 3.71, 35.27], [-0.05, 4.97, 34.35], [2.1, 6.22, 33.37], [2.11, 3.69, 32.5], [-0.06, 4.97, 31.62], [2.1, 6.22, 30.6], [2.12, 3.72, 29.91], [-0.05, 7.49, 40.6], [2.1, 8.75, 39.87], [-0.05, 10.0, 39.07], [-0.05, 7.49, 38.07], [2.1, 8.74, 37.14], [4.26, 10.0, 36.23], [4.26, 7.49, 35.27], [2.11, 8.76, 34.35], [4.26, 10.0, 33.39], [4.26, 7.5, 32.51], [2.1, 8.71, 31.6], [4.25, 10.03, 30.52], [4.26, 7.42, 29.74]], "largest_force_eV_per_A": 0.067}, "notes_on_the_results": {"warnings": ["The joined cell has rearranged, moving an atom of Se in Se by 2.0 Å, and another search could end elsewhere.", "The crystals have begun to react or mix, and the values include that. These atoms have lost at least half of their shortest bonds to their own crystal, and are bonded to the other: 4 Se of Se (from Se to Mo)."]}, "run_times": ["structure search with the learned potential PET-MAD and D3 (106 atoms): 152 s on 16 vCPUs (AMD EPYC).", "r²SCAN+rVV10 potentials and edges of a bulk crystal in our DFT code (3 atoms): 14 s on 16 vCPUs (Intel Xeon).", "HSE06 band edges of a bulk crystal in our DFT code (3 atoms): 12 s on 16 vCPUs (AMD EPYC).", "r²SCAN+rVV10 relaxation of a slab in our DFT code, 3 runs (52 to 106 atoms): 64 to 1,338 s each on 16 vCPUs (AMD EPYC, Intel Xeon).", "r²SCAN+rVV10 single point of a slab in our DFT code, 3 runs (52 to 106 atoms): 62 to 632 s each on 16 vCPUs (Intel Xeon)."]}